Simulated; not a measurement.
{"material": "P6₃/mmc WS₂(0001) on I-42d AgAlTe₂(103)", "family": "junctions of semiconductors and insulators", "design": {"substrate": "AgAlTe2", "film": "WS2", "fit": 1}, "method": "One abrupt interface between two stoichiometric slabs in vacuum, at 0 K, with the film strained to the substrate. Indices are on the axes of each space group's standard setting. Each crystal was relaxed beforehand in r²SCAN+rVV10 in VASP. The learned potential PET-MAD ranked its faces and endings, and with D3 chose the arrangement, and but for magnetic metals and some other magnets set the film's thinning and inner displacements and each slab's far face, which DFT holds as they are. r²SCAN+rVV10 in our DFT code (PAW, 480 eV, dipole correction) relaxed up to 6 Å on each side of the interface, and the same atoms of each slab alone, for up to three pairs of endings. The values are those of the pair with the highest work of separation less the cost of its two cuts, which is the potential's less what the bare slabs gain in DFT. Band edges are those of the unstrained bulk crystals in HSE06, plus any spin–orbit shift from r²SCAN in VASP, lined up by the atoms' potentials in each slab's middle, and followed to the interface along any field there.", "check_against_measurements": {"summary": "The valence offsets were compared with published measurements on 103 pairs, whatever face was measured, and the conduction offsets on 40, many of them derived from measured gaps. They were 0.91 and 0.93 eV off (root mean square). Half of the valence offsets were within 0.38 eV, but 19 missed by over 1 eV, and the worst by 3.9 eV. Sorted afterwards, those with a face that is said to be made neutral by a partly filled plane, or with a warning of a field, did no better than predicting no change, and those with a gap of over 6 eV were about 1.2 eV off. The work and the dipole are unchecked. About a fifth of the library was added after this comparison: most of its magnets, ordered alloys and semimetals, every crystal of over 24 atoms, and those with Pr, Nd or a noble gas.", "properties": {"valence offset": {"bar": "missed, with a mean error in a change of 0.92 eV, against a bar of 0.35 and 1.76 for predicting no change", "least_change_taken_as_resolved": "0.95 eV"}, "conduction offset": {"bar": "missed, with a mean error in a change of 0.70 eV, against a bar of 0.35 and 1.42 for predicting no change", "least_change_taken_as_resolved": "0.95 eV"}}}, "known_limit": "Our DFT code often warns that a k-mesh, which is shifted off Γ, lacks the crystal's symmetry. For 107 bulk crystals with that warning, the HSE06 gaps were within 0.1 eV of VASP's. Its effect on the slabs is untested.", "warnings": ["Nothing tests how far the two crystals would react in time, or whether this interface could be grown. Other faces, endings or oxygen contents can give very different values."], "caution": "Some of these results are doubtful; see the notes after them.", "substrate": {"formula": "AgAlTe2", "space_group": "I-42d", "lattice_lengths_A": [6.338, 6.338, 12.03], "face": "(103)", "cells_in_the_ending": 1, "outer_planes_before_relaxing": "Ag, Te at 0.4 Å, Ag at 0.8 Å, Te at 1.2 Å", "on_the_relaxed_bare_face": "each element's outermost atom lies at a depth of 0.0 Å for Te, 1.0 Å for Ag and 2.0 Å for Al", "hse06_gap_eV": 1.96, "r2scan_rvv10_gap_without_spin_orbit_coupling_eV": 1.71, "spin_orbit_coupling_included": true, "bare_ionisation_energy_eV": 5.67, "bare_electron_affinity_eV": 3.71}, "film": {"formula": "WS2", "space_group": "P6_3/mmc", "lattice_lengths_A": [3.167, 3.167, 12.419], "face": "(0001)", "cells_in_the_ending": 1, "outer_planes_before_relaxing": "S, W at 1.6 Å", "on_the_relaxed_bare_face": "each element's outermost atom lies at a depth of 0.0 Å for S and 1.6 Å for W", "note": "The lattice lengths are the unstrained crystal's, and the bare levels the strained film's.", "hse06_gap_eV": 1.5, "r2scan_rvv10_gap_without_spin_orbit_coupling_eV": 1.11, "spin_orbit_coupling_included": true, "bare_ionisation_energy_eV": 5.52, "bare_electron_affinity_eV": 4.02}, "fit": "8 cells of WS₂(0001) on 1 of AgAlTe₂(103), with [11-20] along [010], in 71.3 Å² and 144 atoms; the film is strained by +2.5% and +0.1% in the plane and −0.1% along its normal", "values": {"valence_offset_eV": -0.19, "conduction_offset_eV": -0.65, "work_of_separation_J_per_m2": 0.21, "shortest_distance_across_A": 2.68, "interface_dipole_eV": -0.34, "alignment": "staggered (type II), with the lower conduction edge in WS₂ and the higher valence edge in AgAlTe₂"}, "standard_errors": {}, "definitions": {"valence_offset_eV": "The film's valence edge less the substrate's.", "conduction_offset_eV": "The film's conduction edge less the substrate's.", "work_of_separation_J_per_m2": "The energy to part the interface into two relaxed slabs, with the film still strained.", "shortest_distance_across_A": "The shortest distance between an atom of the substrate and one of the film.", "interface_dipole_eV": "How far joining raises the film's levels against the substrate's, from where a common vacuum level puts them."}, "search": ["the learned potential PET-MAD, with D3's dispersion, relaxed 32 placings of 2 pairs of endings, and has a work of separation of 0.25 J/m² for this one", "AgAlTe₂ ends, before relaxing and in one cell of its face, in Ag, Te at 0.4 Å, Ag at 0.8 Å, Te at 1.2 Å", "WS₂ ends, before relaxing and in one cell of its face, in S, W at 1.6 Å"], "other_endings": ["in the same DFT with AgAlTe₂ ending in Te, Al at 0.5 Å, Te at 0.9 Å, Al at 1.3 Å, which ranks 0.04 J/m² behind: valence offset +0.55 eV, conduction offset +0.09 eV, dipole +0.07 eV and work of separation 0.17 J/m², with a bare ionisation energy of 6.00 eV for AgAlTe₂ and S–Te nearest across (its joined cell's furthest atom, of Al, moved 0.85 Å)"], "bonding": "shortest distance across 2.68 Å (S–Ag, the film's atom first); contacts within 1.17 times their covalent radii and 0.7 Å of both atoms' shortest: S–Ag 1.4 per nm² at 2.68 Å", "structure": {"cell_A": [[6.338, 0.0, 0.0], [-3.169, 11.25, 0.0], [0.0, 0.0, 57.6]], "symbols": "Te Al Te Al Te Ag Te Ag Te Al Te Al Te Ag Te Ag Te Al Te Al Te Ag Te Ag Te Al Te Al Te Ag Te Ag Te Al Te Al Te Ag Te Ag Te Al Te Al Te Ag Te Ag S W S S W S S W S S W S S W S S W S S W S S W S S W S S W S S W S S W S S W S S W S S W S S W S S W S S W S S W S S W S S W S S W S S W S S W S S W S S W S S W S S W S S W S S W S S W S S W S", "substrate_atoms": 48, "positions_from_the_learned_potential_A": [[-1.69, 10.5, 6.53], [-0.58, 8.83, 7.92], [-1.46, 6.38, 7.56], [-0.39, 4.5, 8.95], [4.73, 2.26, 8.69], [0.26, 0.03, 8.85], [1.46, 9.2, 9.5], [3.27, 7.07, 9.77], [1.72, 4.79, 10.35], [3.19, 2.6, 10.77], [1.68, 0.52, 11.2], [0.03, 9.66, 11.64], [-1.59, 7.63, 12.1], [0.0, 5.36, 12.48], [4.62, 3.22, 12.9], [0.0, 1.08, 13.32], [1.58, 10.07, 13.68], [3.17, 8.04, 14.17], [1.71, 5.9, 14.6], [3.17, 3.75, 15.02], [1.58, 1.72, 15.51], [-0.0, 10.72, 15.87], [-1.71, 8.57, 16.29], [-0.0, 6.43, 16.71], [4.75, 4.18, 17.07], [0.0, 2.15, 17.56], [4.88, 0.0, 17.98], [3.17, 9.11, 18.41], [1.58, 7.08, 18.9], [3.17, 4.82, 19.25], [1.46, 2.68, 19.68], [3.17, 0.54, 20.1], [-1.58, 9.54, 20.46], [-0.0, 7.5, 20.95], [-1.46, 5.36, 21.37], [0.05, 3.24, 21.82], [4.79, 1.18, 22.23], [3.18, 10.16, 22.71], [1.47, 7.96, 23.08], [3.55, 5.91, 23.77], [1.67, 3.72, 23.81], [3.24, 1.63, 24.3], [-1.49, 10.78, 24.86], [-0.52, 8.39, 24.7], [-1.66, 6.74, 26.15], [-0.54, 4.35, 25.39], [4.41, 2.24, 26.46], [0.12, 0.52, 26.9], [2.19, 10.47, 51.07], [0.6, 0.17, 49.52], [2.19, 10.47, 47.97], [0.6, 0.16, 44.91], [2.19, 10.47, 43.36], [0.6, 0.16, 41.81], [2.19, 10.47, 38.7], [0.6, 0.16, 37.15], [2.19, 10.47, 35.6], [0.6, 0.16, 32.53], [2.18, 10.47, 30.98], [0.6, 0.18, 29.43], [0.61, 2.04, 51.07], [2.19, 2.98, 49.52], [0.6, 2.04, 47.97], [2.19, 2.98, 44.91], [0.6, 2.03, 43.36], [2.19, 2.98, 41.81], [0.6, 2.03, 38.7], [2.19, 2.97, 37.15], [0.6, 2.03, 35.6], [2.19, 2.98, 32.57], [0.61, 2.04, 31.01], [2.19, 2.98, 29.46], [-0.98, 10.47, 51.07], [3.77, 0.17, 49.52], [-0.98, 10.47, 47.97], [3.77, 0.16, 44.91], [-0.98, 10.47, 43.36], [3.77, 0.16, 41.81], [-0.98, 10.47, 38.7], [3.77, 0.16, 37.15], [-0.98, 10.47, 35.6], [3.77, 0.16, 32.55], [-0.98, 10.47, 30.98], [3.77, 0.17, 29.44], [3.77, 2.04, 51.07], [5.36, 2.98, 49.52], [3.77, 2.04, 47.97], [5.36, 2.98, 44.91], [3.77, 2.03, 43.36], [5.36, 2.98, 41.81], [3.77, 2.03, 38.7], [5.36, 2.97, 37.15], [3.77, 2.03, 35.6], [5.36, 2.98, 32.57], [3.77, 2.03, 31.01], [5.37, 2.99, 29.49], [-0.98, 4.85, 51.07], [0.6, 5.79, 49.52], [-0.98, 4.85, 47.97], [0.6, 5.79, 44.91], [-0.98, 4.85, 43.36], [0.6, 5.79, 41.81], [-0.98, 4.84, 38.7], [0.6, 5.79, 37.15], [-0.98, 4.84, 35.6], [0.61, 5.81, 32.56], [-0.98, 4.86, 31.02], [0.6, 5.78, 29.45], [2.19, 4.85, 51.07], [3.77, 5.79, 49.52], [2.19, 4.85, 47.97], [3.77, 5.79, 44.91], [2.19, 4.85, 43.36], [3.77, 5.79, 41.81], [2.19, 4.84, 38.7], [3.77, 5.79, 37.15], [2.19, 4.84, 35.6], [3.77, 5.81, 32.56], [2.18, 4.85, 31.01], [3.77, 5.78, 29.46], [3.77, 7.66, 51.07], [-0.98, 8.6, 49.52], [3.77, 7.66, 47.97], [-0.98, 8.6, 44.91], [3.77, 7.66, 43.36], [-0.98, 8.6, 41.81], [3.77, 7.66, 38.7], [-0.98, 8.6, 37.15], [3.77, 7.66, 35.6], [-0.98, 8.61, 32.54], [3.77, 7.66, 30.99], [-0.98, 8.61, 29.43], [0.61, 7.66, 51.07], [2.19, 8.6, 49.52], [0.6, 7.66, 47.97], [2.19, 8.6, 44.91], [0.6, 7.66, 43.36], [2.19, 8.6, 41.81], [0.6, 7.66, 38.7], [2.19, 8.6, 37.15], [0.6, 7.66, 35.6], [2.19, 8.61, 32.54], [0.6, 7.66, 30.99], [2.19, 8.6, 29.43]], "relaxed_positions_A": [[-1.69, 10.5, 6.53], [-0.58, 8.83, 7.92], [-1.46, 6.38, 7.56], [-0.39, 4.5, 8.95], [4.73, 2.26, 8.69], [0.26, 0.03, 8.85], [1.46, 9.2, 9.5], [3.27, 7.07, 9.77], [1.72, 4.79, 10.35], [3.19, 2.6, 10.77], [1.68, 0.52, 11.2], [0.03, 9.66, 11.64], [-1.59, 7.63, 12.1], [0.0, 5.36, 12.48], [4.62, 3.22, 12.9], [0.0, 1.08, 13.32], [1.58, 10.07, 13.68], [3.17, 8.04, 14.17], [1.71, 5.9, 14.6], [3.17, 3.75, 15.02], [1.58, 1.72, 15.51], [0.0, 10.72, 15.87], [-1.71, 8.57, 16.29], [0.0, 6.43, 16.71], [4.75, 4.18, 17.07], [0.0, 2.15, 17.56], [4.88, 0.0, 17.98], [3.17, 9.11, 18.41], [1.58, 7.08, 18.9], [3.17, 4.82, 19.25], [1.46, 2.68, 19.68], [3.17, 0.54, 20.1], [-1.58, 9.54, 20.46], [0.0, 7.5, 20.95], [-1.46, 5.36, 21.37], [0.05, 3.24, 21.82], [4.8, 1.18, 22.23], [3.18, 10.17, 22.7], [1.48, 7.96, 23.09], [3.55, 5.88, 23.76], [1.66, 3.72, 23.84], [3.25, 1.64, 24.29], [-1.47, 10.78, 24.84], [-0.5, 8.38, 24.69], [-1.68, 6.74, 26.14], [-0.58, 4.34, 25.38], [4.38, 2.24, 26.48], [0.1, 0.55, 26.83], [2.19, 10.45, 51.13], [0.6, 0.14, 49.58], [2.19, 10.45, 48.02], [0.6, 0.14, 44.97], [2.19, 10.45, 43.42], [0.6, 0.14, 41.87], [2.19, 10.45, 38.76], [0.6, 0.14, 37.21], [2.19, 10.45, 35.66], [0.59, 0.17, 32.54], [2.17, 10.48, 30.99], [0.59, 0.19, 29.44], [0.6, 2.01, 51.13], [2.19, 2.96, 49.58], [0.6, 2.01, 48.02], [2.19, 2.95, 44.97], [0.6, 2.01, 43.42], [2.19, 2.95, 41.87], [0.6, 2.01, 38.76], [2.19, 2.95, 37.21], [0.6, 2.01, 35.66], [2.18, 2.99, 32.57], [0.6, 2.05, 31.02], [2.18, 2.99, 29.47], [-0.98, 10.45, 51.13], [3.77, 0.14, 49.58], [-0.98, 10.45, 48.02], [3.77, 0.14, 44.97], [-0.98, 10.45, 43.42], [3.77, 0.14, 41.87], [-0.98, 10.45, 38.76], [3.77, 0.14, 37.21], [-0.98, 10.45, 35.66], [3.77, 0.17, 32.55], [-0.99, 10.48, 31.0], [3.76, 0.18, 29.45], [3.77, 2.01, 51.13], [5.36, 2.96, 49.58], [3.77, 2.01, 48.02], [5.36, 2.95, 44.97], [3.77, 2.01, 43.42], [5.36, 2.95, 41.87], [3.77, 2.01, 38.76], [5.36, 2.95, 37.21], [3.77, 2.01, 35.66], [5.35, 2.99, 32.58], [3.77, 2.04, 31.01], [5.36, 3.01, 29.49], [-0.98, 4.83, 51.13], [0.6, 5.77, 49.58], [-0.98, 4.83, 48.02], [0.6, 5.77, 44.97], [-0.98, 4.82, 43.42], [0.6, 5.77, 41.87], [-0.98, 4.82, 38.76], [0.6, 5.76, 37.21], [-0.98, 4.82, 35.66], [0.6, 5.81, 32.56], [-0.99, 4.86, 31.03], [0.6, 5.79, 29.46], [2.19, 4.83, 51.13], [3.77, 5.77, 49.58], [2.19, 4.83, 48.02], [3.77, 5.77, 44.97], [2.19, 4.82, 43.42], [3.77, 5.77, 41.87], [2.19, 4.82, 38.76], [3.77, 5.76, 37.21], [2.19, 4.82, 35.66], [3.76, 5.81, 32.57], [2.18, 4.85, 31.02], [3.76, 5.79, 29.47], [3.77, 7.64, 51.13], [-0.98, 8.58, 49.58], [3.77, 7.64, 48.02], [-0.98, 8.58, 44.97], [3.77, 7.64, 43.42], [-0.98, 8.58, 41.87], [3.77, 7.63, 38.76], [-0.98, 8.58, 37.21], [3.77, 7.63, 35.66], [-0.99, 8.61, 32.54], [3.77, 7.67, 30.99], [-0.99, 8.61, 29.44], [0.6, 7.64, 51.13], [2.19, 8.58, 49.58], [0.6, 7.64, 48.02], [2.19, 8.58, 44.97], [0.6, 7.64, 43.42], [2.19, 8.58, 41.87], [0.6, 7.63, 38.76], [2.19, 8.58, 37.21], [0.6, 7.63, 35.66], [2.18, 8.62, 32.54], [0.6, 7.67, 30.99], [2.18, 8.61, 29.43]], "largest_force_eV_per_A": 0.027}, "notes_on_the_results": {"warnings": ["Alone, the slab of AgAlTe₂ has rearranged, moving an atom of Ag by 1.3 Å. Its bare levels are that slab's, and the work is measured against it."]}, "run_times": ["structure search with the learned potential PET-MAD and D3 (144 atoms): 224 s on 16 vCPUs (AMD EPYC).", "r²SCAN+rVV10 potentials and edges of a bulk crystal in our DFT code, 2 runs (6 to 8 atoms): 5 to 7 s each on 16 vCPUs (AMD EPYC).", "HSE06 band edges of a bulk crystal in our DFT code, 2 runs (6 to 8 atoms): 10 to 17 s each on 16 vCPUs (AMD EPYC).", "r²SCAN+rVV10 relaxation of a slab in our DFT code, 5 runs (48 to 144 atoms): 52 to 371 s each on 16 vCPUs (AMD EPYC, Intel Xeon).", "r²SCAN+rVV10 single point of a slab in our DFT code, 5 runs (48 to 144 atoms): 29 to 131 s each on 16 vCPUs (AMD EPYC)."]}